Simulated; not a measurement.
{"property": "segregation of a dopant, solute or vacancy to a planar fault", "host": "AlAs", "host_structure": "zinc-blende", "fault": "antiphase boundary on (1 1 0)", "guest": "Se on a site of As, at a charge of +1", "series": ["Guests on sites of As at the antiphase boundary on (1 1 0) in zinc-blende AlAs"], "definition": "A segregation energy is that of the cell with the guest at a site, less that with it at the reference, 9.1 Å from the fault's middle. A negative one means that the fault binds the guest. The two elements change places across the boundary, so that as built like atoms bond, as many of each. As the clean fault relaxed, its two sides moved 0.4 Å sideways from the ideal structure's. The cell has a uniform background of opposite charge, and no free carriers. The record is for this charge alone, which needn't be the stable one.", "method": "r²SCAN, with plane waves and PAW, in a fixed periodic cell of 216 sites, in which the faults lie 18 Å apart and the guest 11.4 Å from its images. The learned potential PET-MAD, which knows no charge, relaxed 20 starts, with the guest or its neighbours pushed off each site. r²SCAN relaxed every atom, from each ideal site, shaken and without symmetry. The plane waves faded out smoothly about a cutoff of 450 eV, with Gaussian smearing of 0.01 eV, and energies are taken to zero width. The k-mesh was 2×2×1, shifted off Γ. The DFT code's search for lower electronic states ran on each final structure, and included magnetic ones. HSE06 and PBEsol repeated the main sites as single points on r²SCAN's structures, at 300 and 300 eV. The structures were scaled by 0.999 for PBEsol, which brings the pure host to that functional's own volume. There is no spin–orbit coupling, and no vibration or temperature. Neighbours are listed out to 3.00 Å, or to 1.22 times the nearest one's distance if that is more.", "known_errors": "No segregation energy has been checked against a measurement. Wider or longer cells moved ten guests' energies by 0.003 eV (3%) on average, and at most by 0.019. A search with about three times the starts, and harder shakes, changed one of 32 cases drawn at random by over 0.01 eV: an interstitial H, by 0.08. None of those guests had a lone pair.", "segregation_energy_on_the_site_nearest_the_fault's_middle_eV": {"r2SCAN": 0.439, "HSE06": 0.452, "PBEsol": 0.396}, "agreement": "The methods agree on the sign. They span 0.056, or 13% of their mean size.", "lowest_site_near_the_fault": {"height_ang": -3.09, "segregation_energy_eV": {"r2SCAN": -0.058, "HSE06": -0.058, "PBEsol": -0.059}}, "sites": [{"height_ang": -1.08, "segregation_energy_eV": {"r2SCAN": 0.439, "HSE06": 0.452, "PBEsol": 0.396}, "r2SCAN": {"without_the_guest": {"neighbours_ang": "1 As at 2.462, 2 Al at 2.484, 1 Al at 2.492"}, "neighbours_ang": "1 As at 2.517, 2 Al at 2.577, 1 Al at 2.590", "move_off_the_site_ang": 0.04, "gap_on_a_mesh_that_misses_the_band_edges_eV": 0.72}}, {"height_ang": -3.09, "segregation_energy_eV": {"r2SCAN": -0.058, "HSE06": -0.058, "PBEsol": -0.059}, "r2SCAN": {"without_the_guest": {"neighbours_ang": "1 Al at 2.444, 2 Al at 2.451, 1 Al at 2.462"}, "neighbours_ang": "1 Al at 2.531, 2 Al at 2.544, 1 Al at 2.556", "move_off_the_site_ang": 0.01, "gap_on_a_mesh_that_misses_the_band_edges_eV": 1.27}}, {"height_ang": -5.05, "segregation_energy_eV": {"r2SCAN": 0.006}, "r2SCAN": {"without_the_guest": {"neighbours_ang": "2 Al at 2.458, 2 Al at 2.470"}, "neighbours_ang": "2 Al at 2.552, 1 Al at 2.567, 1 Al at 2.573", "move_off_the_site_ang": 0.01, "gap_on_a_mesh_that_misses_the_band_edges_eV": 1.3}}, {"height_ang": -7.09, "segregation_energy_eV": {"r2SCAN": -0.015}, "r2SCAN": {"without_the_guest": {"neighbours_ang": "2 Al at 2.454, 2 Al at 2.458"}, "neighbours_ang": "2 Al at 2.548, 2 Al at 2.556", "move_off_the_site_ang": 0.0, "gap_on_a_mesh_that_misses_the_band_edges_eV": 1.42}}, {"height_ang": 9.09, "role": "the reference", "stands_at_eV": 0.0, "r2SCAN": {"without_the_guest": {"neighbours_ang": "2 Al at 2.460, 2 Al at 2.465"}, "neighbours_ang": "2 Al at 2.555, 2 Al at 2.565", "move_off_the_site_ang": 0.0, "gap_on_a_mesh_that_misses_the_band_edges_eV": 1.44}}], "clean_fault_r2SCAN": {"energy_mJ_per_m2": 978, "expansion_along_the_normal_ang": 0.1, "volume_for_each_site_ang3": 23.02}, "perfect_crystal_r2SCAN": {"space_group": "F-43m (216)", "unstrained_cell_to_which_the_indices_refer": {"a_ang": 5.679, "b_ang": 5.679, "c_ang": 5.679, "alpha": 90.0, "beta": 90.0, "gamma": 90.0}, "bulk_modulus_at_fixed_shape_and_sites_GPa": 76, "unstrained_gap_eV": 1.81}, "structures_r2SCAN": {"about": "The atoms are those nearest the guest, in Å from it, with z along the fault's normal.", "cell_ang": [[0.0, 11.358, 0.0], [-12.047, 0.0, 0.0], [0.0, 0.0, 36.341]], "at_a_height_of_-1.08_ang": ["Se 0.000 0.000 0.000", "As 0.000 1.183 2.221", "Al -2.067 -1.537 0.077", "Al 2.066 -1.537 0.077", "Al 0.000 1.545 -2.079", "Al -2.046 2.621 2.059", "Al 2.046 2.621 2.059", "As -2.000 -2.766 -2.035", "As 2.000 -2.766 -2.035", "As 0.000 0.042 -4.001", "As 4.015 -0.019 -0.017", "As -4.015 -0.019 -0.017", "As -2.016 2.905 -2.023", "As 2.016 2.905 -2.023", "Al 0.000 -0.432 4.156", "Al 1.994 -3.088 2.088", "Al -1.995 -3.088 2.088"], "at_the_reference": ["Se 0.000 0.000 0.000", "Al -2.087 1.475 0.000", "Al 2.087 1.475 0.000", "Al 0.000 -1.472 -2.101", "Al 0.000 -1.472 2.101", "As -2.017 -2.836 -1.994", "As -2.017 -2.836 1.993", "As 2.017 -2.836 -1.994", "As 2.017 -2.836 1.993", "As -2.000 2.837 -2.012", "As -2.000 2.837 2.012", "As 1.999 2.837 -2.012", "As 1.999 2.837 2.012", "As 4.020 -0.016 0.000", "As -4.020 -0.016 0.000", "As 0.000 0.012 -4.040", "As 0.000 0.012 4.040"]}, "run_times": ["r²SCAN relaxation of the perfect crystal, in the DFT code (2 atoms): 7 s on 8 vCPUs (AMD EPYC).", "a search of a boundary's structures on the learned potential PET-MAD (36 atoms): 32 s on 16 vCPUs (AMD EPYC).", "r²SCAN relaxation of a fault, with single points of it and of the perfect crystal, in the DFT code (36 atoms): 266 s on 16 vCPUs (AMD EPYC).", "a search of a guest's sites and forms on the learned potential PET-MAD (216 atoms): 82 s on 16 vCPUs (AMD EPYC).", "r²SCAN runs of the wide cell without a guest, in the DFT code, 2 runs (216 atoms): 37 to 139 s each on 16 vCPUs (AMD EPYC, Intel Xeon).", "r²SCAN relaxation and single point of a guest at one site, in the DFT code, 5 runs (216 atoms): 511 to 1,151 s each on 16 vCPUs (AMD EPYC).", "HSE06 single points on r²SCAN's structures, in the DFT code (216 atoms): 65 s on one H100.", "PBEsol search for the perfect crystal's volume, in the DFT code (2 atoms): 4 s on 8 vCPUs (AMD EPYC).", "PBEsol single points on r²SCAN's structures, in the DFT code, 3 runs (216 atoms): 269 to 505 s each on 16 vCPUs (Intel Xeon 6975P-C, Intel Xeon Platinum 8259CL)."]}